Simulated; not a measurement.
{"series": "The size of a vacancy of Ge in crystals with a gap, at the charge -2", "what_changes": "the host", "about": "These values are gathered from the members' own records, and the series may have further members that aren't given here. A pair of members is compared in the methods that have both. The methods disagree on it if two put it in opposite orders, each by more than any stated margin, and it's otherwise too close to tell if one is within that margin. Signs are counted likewise. A percentage is null where the mean size is within the margin. Agreement between methods doesn't show that they're right.", "quantities": [{"quantity": "the relaxation volume with the Fermi level tied to the valence band's edge, in Å³", "methods_and_checks": ["Plane-wave PAW DFT, from supercells' stresses, with each method on its own lattice. Against measurements, and as a share of their mean size, HSE06 missed the volumes of 12 dopants in Si, Ge, GaAs and diamond by 20% on average, the pressure shifts of 16 levels in Si, Ge, GaAs and InP by 19%, and the traceless dipoles of 6 defects in Si and diamond by 26%, with every clear sign right. Most of those levels' shifts are largely the band's own. No other host was checked, and so no oxide or nitride."], "members": [{"member": "germanium", "note": "This volume may depend on the supercell."}, {"member": "quartz-type GeO2", "note": "This volume probably depends on the supercell.", "HSE06": -35.8, "DD-r²SCAN": -36.0, "r²SCAN": -33.4}]}]}